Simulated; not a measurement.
{"formula": "La6Mg23Te", "space_group": "Fm-3m", "property": "plasma frequency and Fermi velocity", "method": {"name": "r²SCAN", "program": "The DFT code and BoltzTraP2 26.3.1", "known_error": "In our tests on 28 metals, its plasma frequencies missed the measured ones by 13% in the median and were mostly too high, most of all in the magnets Fe and FeSn, at 1.7 and 2.6 times the measured."}, "notes": ["BoltzTraP2 interpolated the bands from 1330 irreducible k-points. The sums over the Fermi surface are at 300 K, without spin–orbit coupling. The plasma frequency is Drude's, unscreened. All electrons are taken to have one mean free path λ, which isn't calculated. Correlations that make electrons heavier are left out."], "structure": {"cell": {"a": 14.694}, "sites": [["La", "24e", 0.2818, 0, 0], ["Mg", "4a", 0, 0, 0], ["Mg", "24d", 0, 0.25, 0.25], ["Mg", "32f", 0.124, 0.124, 0.124], ["Mg", "32f", 0.3279, 0.3279, 0.3279], ["Te", "4b", 0.5, 0.5, 0.5]], "relaxed_in": "r²SCAN", "starting_structure": "a guess, made by putting other elements into another crystal's structure, and relaxing or resizing it with learned potentials"}, "values": {"plasma_frequency_eV": 1.83, "rms_fermi_velocity_1e5_m_per_s": 2.31, "resistivity_times_mean_free_path_1e-16_ohm_m2": 37.7}, "ground_state": {"method": "r²SCAN", "program": "dft", "energy_above_hull_meV_per_atom": 0, "magnetic_order": "none"}, "notes_on_the_results": {"notes": ["On their own k-mesh, these sums have 0.64 states per eV and atom at the Fermi level."]}, "run_times": {"this_property": ["r²SCAN single point with band energies, 14 runs (30 atoms, 4×4×4 k-mesh): from 9 s (bands at 10 k-points) to 3.1 min (bands at 320 k-points) on 16 vCPUs, summing to 19 min.", "BoltzTraP2, band interpolation and Boltzmann transport, 7 runs (30 atoms): from 3 s (11 bands, 10 irreducible k-points) to 40 s (12 bands, 1,330 irreducible k-points) on 4 vCPUs (Intel Xeon), summing to 68 s.", "Together these used 5.2 vCPU-hours."]}}